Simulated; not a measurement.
{"property": "nucleation of a metal on a surface: a small cluster, flat against heaped", "metal": "Pd", "atoms": 4, "substrate": "bare RuAl(110)", "series": ["Pd clusters on bare RuAl(110), by the number of atoms", "Clusters of 4 atoms on bare RuAl(110), by the metal", "Clusters of 4 Pd atoms, by the substrate"], "slab": "The slab was cut from the bulk crystal, with 4 atomic layers. The lowest 2 are held at the bulk's places. Its cell has 64 atoms. In r²SCAN+rVV10 this slab is slightly lower with weak magnetic moments, which may be an artefact of the functional.", "method": "Plane-wave PAW DFT, with a dipole correction, a 3×3 k-mesh and 0.15 eV of Gaussian smearing, from which the energies are extrapolated to none. PBEsol (cutoff 420 eV) chose the structures. r²SCAN+rVV10 (450 eV) and RPBE (420 eV) relaxed those again wherever they give a value, with no wider search. All are on r²SCAN+rVV10's lattice. In the DFT code each final energy had a search for lower electronic states with collinear spins, which doesn't try every magnetic order. There is no spin–orbit, zero-point or thermal term, and no vibrations were calculated. The free atom is in each method's lowest state, which needn't be the real atom's.", "search": "The learned potentials PET-MAD-S v1.6.0 and PET-OMat-S v1.0.0 (with D3) and a third one relaxed 450 random, grown and altered starts, and any that split or came within 4.3 Å of its periodic image was dropped. PBEsol at 420 eV on a 2×2 k-mesh shifted off Γ began to relax 18 of their low structures, and went on with 8, of which 4 had the full settings. A potential also chose some of the relaxations' steps, but every structure here ends on DFT's own forces (at most 0.06 eV/Å, or 0.08 in the other relaxed methods).", "definitions": "A cluster is heaped if an atom sits on top of others, or stands over 1.2 Å above one and clearly further from the slab, so an upright one counts. Any other is called flat, and can be tilted, puckered or even three-dimensional. Either may be a saddle. One under which a bond of the slab has parted counts apart, as reacted. Reactions, alloying and defects weren't searched for. But for their difference, the energies are of the lower of flat and heaped, and a positive binding is a gain.", "known_errors": "This method missed our own marks against measurements. In r²SCAN+rVV10, dimers' binding on metals had a median error of 47% (0.09 eV; always guessing the measured median gives 34%), too strong in 6 of 14, with the right sign in 10 of 11 changes over 0.1 eV. Lone atoms' binding, nearly all on metals, had a median error of 26% (0.53 eV; always guessing the measured median gives 15%), too strong in 21 of 26, with the right sign in 48 of 62 changes over 0.1 eV. Whether the flat cluster of six is the lower gave the observed wetting in 50 of 59 pairs, and wrongly said 'wets' in 9 and 'does not wet' in 0, while guessing that metals alone are wetted gets 50. No nitride, silica or passivated face was among these. A search of twice the effort from another seed, on 25 random pairs of this sort, ended over 0.1 eV lower for 8 of 129 structures and as much higher for 1 (by at most 1.2 eV, or 11% of that one's binding against free atoms). It found 6 forms that the first hadn't, and missed 3. With a denser mesh (and a metal one layer thicker) or a wider sheet, the binding per atom of 12 clusters of four against free atoms moved by at most 0.09 eV (2%). Heaped less flat moved by at most 0.11 eV (10% of its mean size), but for one case whose new search missed the lowest heap, by 2.0 eV.", "doubts": ["Bulk Pd is magnetic in r²SCAN+rVV10 and RPBE, which the real metal isn't.", "Some of these results are doubtful; see the notes after them."], "energies_eV": {"heaped less flat, for the whole cluster (positive if flat is lower)": {"PBEsol": 1.63, "r²SCAN+rVV10": 1.62, "RPBE": 1.39}, "binding per atom, against lone adatoms": {"PBEsol": 0.15, "r²SCAN+rVV10": 0.09, "RPBE": 0.05}, "binding of the last atom, against a lone adatom": {"PBEsol": 0.24, "r²SCAN+rVV10": 0.14, "RPBE": 0.13}, "energy per atom over the bulk metal": {"PBEsol": 0.0, "r²SCAN+rVV10": 0.04, "RPBE": -0.22}, "binding per atom, against free atoms": {"PBEsol": 4.45, "r²SCAN+rVV10": 4.4, "RPBE": 3.31}, "binding against two clusters, of 2 and 2 atoms": {"PBEsol": 0.44, "r²SCAN+rVV10": 0.2, "RPBE": 0.19}}, "agreement_on_the_sign": {"heaped less flat, for the whole cluster (positive if flat is lower)": "all 3 methods agree", "binding per atom, against lone adatoms": "all 3 methods agree"}, "structures_in_PBEsol": {"surface_cell_ang": [[11.91, 0.0], [-5.95, 8.42]], "flat": {"shape": "planar", "raised_atoms": 0, "distances_between_neighbours_ang": [2.81, 2.85, 2.85, 2.85, 2.85], "each_atom's_nearest_in_the_slab_ang": ["Al 2.40, Al 2.47", "Al 2.40, Al 2.47", "Ru 2.56, Ru 2.56, Al 2.60", "Ru 2.56, Ru 2.56, Al 2.60"], "heights_over_the_clean_slab's_highest_atom_but_H_ang": [1.84, 1.84, 2.03, 2.03], "largest_move_of_a_slab_atom_but_H_ang": 0.11, "bader_charge_e": -2.14, "atoms'_Hirshfeld_moments_muB": [0.0, 0.0, 0.0, 0.0], "moment_of_the_cell_muB": 0.0, "work_function_eV": 4.46, "binding_within_the_cluster_lifted_off_and_frozen_eV": 5.63, "binding_of_that_frozen_cluster_to_the_slab_eV": 12.16, "distance_to_its_periodic_image_ang": 6.9, "atoms_from_its_middle_ang": ["Pd -1.40 0.00 -0.09", "Pd 1.40 0.00 -0.09", "Pd 0.00 2.47 0.09", "Pd 0.00 -2.47 0.09"], "nearest_slab_atoms_ang": ["Al 0.00 0.00 -2.04", "Al -3.04 0.00 -1.94", "Al 3.04 0.00 -1.94", "Ru 1.56 2.09 -1.90", "Ru -1.56 -2.09 -1.90", "Ru -1.56 2.09 -1.90", "Ru 1.56 -2.09 -1.90", "Al 0.00 -4.20 -1.85", "Al 0.00 4.20 -1.85"]}, "heaped": {"shape": "three-dimensional", "raised_atoms": 1, "distances_between_neighbours_ang": [2.59, 2.62, 2.62, 2.79, 2.79, 2.84], "each_atom's_nearest_in_the_slab_ang": ["Al 2.40, Al 2.46, Ru 2.70", "Ru 2.56, Ru 2.56, Al 2.58", "Al 2.40, Al 2.46, Ru 2.70", "Al 4.10"], "heights_over_the_clean_slab's_highest_atom_but_H_ang": [1.83, 2.0, 1.83, 3.93], "largest_move_of_a_slab_atom_but_H_ang": 0.13, "bader_charge_e": -1.8, "atoms'_Hirshfeld_moments_muB": [0.0, 0.0, 0.0, 0.0], "moment_of_the_cell_muB": 0.0, "work_function_eV": 4.52, "binding_within_the_cluster_lifted_off_and_frozen_eV": 7.36, "binding_of_that_frozen_cluster_to_the_slab_eV": 8.79, "distance_to_its_periodic_image_ang": 7.5, "atoms_from_its_middle_ang": ["Pd 1.42 0.76 -0.57", "Pd 0.00 -1.63 -0.40", "Pd -1.42 0.77 -0.57", "Pd 0.00 0.10 1.53"], "nearest_slab_atoms_ang": ["Al 0.00 0.85 -2.50", "Al 3.07 0.88 -2.40", "Al -3.07 0.88 -2.40", "Ru 1.60 -1.24 -2.36", "Ru -1.61 -1.24 -2.36", "Al 0.00 -3.31 -2.36", "Ru -1.50 2.93 -2.37", "Ru 1.50 2.93 -2.37"]}}, "lone_adatom": {"binding_against_the_free_atom_eV": {"PBEsol": 4.29, "r²SCAN+rVV10": 4.31, "RPBE": 3.26}, "in_PBEsol": {"each_atom's_nearest_in_the_slab_ang": ["Al 2.40, Al 2.40, Ru 2.72, Ru 2.72"], "heights_over_the_clean_slab's_highest_atom_but_H_ang": [1.79], "largest_move_of_a_slab_atom_but_H_ang": 0.11, "bader_charge_e": -0.79, "atoms'_Hirshfeld_moments_muB": [0.0], "moment_of_the_cell_muB": 0.0, "work_function_eV": 4.54}}, "free_atom's_unpaired_electrons": {"PBEsol": 0.0, "r²SCAN+rVV10": 0.0, "RPBE": 0.0}, "bulk_metal_cohesive_energy_eV": {"PBEsol": 4.44, "r²SCAN+rVV10": 4.44, "RPBE": 3.09}, "clean_slab_in_PBEsol": {"work_function_eV": 4.78}, "other_runs": "Those of the lone adatom, the clean slab and the other references are in this pair's record of two atoms, and each smaller cluster's in its own.", "notes_on_the_results": {"doubts": ["The program questioned the state or energy of the lone adatom in r²SCAN+rVV10 (lower_energy_magnetic_state), the flat cluster in r²SCAN+rVV10 (lower_energy_magnetic_state) and the clean slab in r²SCAN+rVV10 (lower_energy_magnetic_state).", "The clean slab is magnetic in r²SCAN+rVV10, which may be an artefact, and the energies there include whatever of that magnetism the metal quenches."]}, "run_times": ["relaxations with a learned potential, and not DFT, 5 runs (68 atoms): 1 to 15 s each on one shared H100.", "search for a cluster's structures on the learned potential PET-MAD-S v1.6.0 (68 atoms): 233 s on 8 vCPUs (Intel Xeon).", "search for a cluster's structures on the learned potential PET-OMat-S v1.0.0 (68 atoms): 218 s on 8 vCPUs (Intel Xeon).", "PBEsol points of a first look at a cluster, in the DFT code, 9 runs (68 atoms): 9 to 12 s each on one H100.", "PBEsol points of a first look at a cluster (first steps chosen on PET-MAD-S v1.6.0, corrected to them), in the DFT code, 5 runs (68 atoms): 16 to 21 s each on one H100.", "PBEsol points of a first look at a cluster (first steps chosen on PET-OMat-S v1.0.0, corrected to them), in the DFT code, 4 runs (68 atoms): 15 to 18 s each on one H100.", "PBEsol points that relax a cluster (first steps chosen on PET-OMat-S v1.0.0, corrected to them), in the DFT code, 2 runs (68 atoms): 22 to 25 s each on one H100.", "PBEsol points that relax a cluster, with the search for lower states (first steps chosen on PET-OMat-S v1.0.0, corrected to them), in the DFT code (68 atoms): 22 s on one H100.", "PBEsol points that relax a cluster, with the search for lower states, in the DFT code (68 atoms): 19 s on one H100.", "PBEsol points that relax a cluster, with the search for lower states (first steps chosen on PET-MAD-S v1.6.0, corrected to them), in the DFT code, 2 runs (68 atoms): 25 to 37 s each on one H100.", "r²SCAN+rVV10 points that relax a cluster, with the search for lower states, in the DFT code (68 atoms): 33 s on one H100.", "RPBE points that relax a cluster, with the search for lower states, in the DFT code (68 atoms): 21 s on one H100.", "PBEsol single points of a cluster lifted off its slab, with the search for lower states, in the DFT code, 2 runs (4 atoms): 10 s each on one H100.", "r²SCAN+rVV10 points that relax a cluster, with the search for lower states (first steps chosen on PET-MAD-S v1.6.0, corrected to them), in the DFT code (68 atoms): 40 s on one H100.", "RPBE points that relax a cluster, with the search for lower states (first steps chosen on PET-MAD-S v1.6.0, corrected to them), in the DFT code (68 atoms): 29 s on one H100."]}